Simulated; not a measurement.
{"formula": "BiCm3O3", "space_group": "C2/m", "property": "magnetic ground state among collinear orders", "method": {"name": "r²SCAN", "program": "dft", "known_error": "On compounds of Ce, Yb and the actinides in our tests, it told rightly whether a magnet has a net moment or is an antiferromagnet in 29 of 41, and gave moments to 30 of 43 that have no magnetic order."}, "notes": ["The moments are spins alone, and a site's is that within a sphere whose radius is about 0.4 of its atom's shortest bond.", "A label such as Cm1 counts that element's sites, in the structure's order.", "The values with spin–orbit coupling rest on a further run, with no atom moved and the spins started along c. All the others leave it out.", "Nearly all the compounds of Cm from which the hull is built are copies of like elements' compounds, so a missing competing phase is likelier than usual.", "The fillings of the 5f orbitals in these states weren't compared, so some of the difference between them may not be a coupling of the spins.", "The ground state's band edges weren't searched for again with spin–orbit coupling, so its gap with that may be too wide. The ground state's two gaps alone don't show whether spin–orbit coupling has inverted the bands.", "With spin–orbit coupling a gap in r²SCAN is usually too narrow, unless the bands are inverted, so it needn't be nearer the real one than the gap without."], "caution": "Some of these results are doubtful; see the notes after them.", "values": {"magnetic_order": "antiferromagnetic", "kind_of_order_is_decided_in_this_method": true, "net_moment_μB_per_formula_unit": 0.0, "site_moments_μB": {"Cm1": [6.28, -6.28], "Cm2": [6.28, -6.28], "Cm3": [6.35, -6.35]}, "with_spin_orbit": {"sizes_of_spin_moments_μB": {"Cm": 6.12}}, "without_it_on_the_same_k_points": {"sizes_of_spin_moments_μB": {"Cm": 6.3}}, "list_of_orders": [{"order": "the ground state's order (spins opposed in half of the Cm2–Cm2 pairs at 3.61 Å, all of the Cm1–Cm2 pairs at 3.74 Å, all of the Cm2–Cm3 pairs at 3.87 Å and none of the Cm1–Cm1 pairs at 4.66 Å)", "energy_meV_per_magnetic_atom": -29}, {"order": "spins opposed in half of the Cm2–Cm2 pairs at 3.61 Å, all of the Cm1–Cm2 pairs at 3.74 Å, all of the Cm2–Cm3 pairs at 3.87 Å and all of the Cm1–Cm1 pairs at 4.66 Å", "energy_meV_per_magnetic_atom": -29}, {"order": "spins opposed in half of the Cm2–Cm2 pairs at 3.61 Å, all of the Cm1–Cm2 pairs at 3.74 Å, none of the Cm2–Cm3 pairs at 3.87 Å and none of the Cm1–Cm1 pairs at 4.66 Å", "energy_meV_per_magnetic_atom": -26}, {"order": "spins opposed in all of the Cm2–Cm2 pairs at 3.61 Å, none of the Cm1–Cm2 pairs at 3.74 Å, none of the Cm2–Cm3 pairs at 3.87 Å and none of the Cm1–Cm1 pairs at 4.66 Å", "energy_meV_per_magnetic_atom": -24}, {"order": "parallel spins", "energy_meV_per_magnetic_atom": 0}]}, "structure": {"cell": {"a": 13.545, "b": 4.002, "c": 12.071, "beta": 118.85}, "sites": [["Bi", "4i", 0.1221, 0, 0.1809], ["Cm", "4i", 0.1521, 0, 0.7042], ["Cm", "4i", 0.371, 0, 0.5996], ["Cm", "4i", 0.3801, 0, 0.0586], ["O", "4i", 0.1593, 0, 0.511], ["O", "4i", 0.1903, 0, 0.9101], ["O", "4i", 0.437, 0, 0.2988]], "relaxed_in": "r²SCAN", "starting_structure": "a guess, made by putting other elements into another crystal's structure, with its cell estimated from like compounds, by learned potentials and a fit to DFT's volumes"}, "ground_state": {"method": "r²SCAN", "program": "dft", "energy_above_hull_meV_per_atom": 0}, "notes_on_the_results": {"notes": ["By their coarse meshes of k-points, the list's energies can be several meV off.", "Spins are opposed in half of the Cm2–Cm2 pairs at 3.60 Å and in half of the Cm1–Cm3 pairs at 3.69 Å.", "This is the lowest state found from 42 collinear starts. The list's distances and energies, per Cm, are from rougher runs with fewer k-points, on the structure relaxed from parallel spins. With the two compared states relaxed and with the full k-points, this state lies 30 meV per Cm below parallel spins. The list leaves out further states, from −26 up. In the list, the state at 0 is a metal.", "In r²SCAN, a gap as narrow as this crystal's is often half the real one, or less."]}}